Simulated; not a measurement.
{"series": "Local modes of C_O–Sr_Hf(+4) across hosts", "what_changes": "the host", "about": "These values are gathered from the members' own records, and the series may have further members that aren't given here. A pair of members is compared in the methods that have both. The methods disagree on it if two put it in opposite orders, each by more than any stated margin, and it's otherwise too close to tell if one is within that margin. Signs are counted likewise. A percentage is null where the mean size is within the margin. Agreement between methods doesn't show that they're right.", "quantities": [{"quantity": "the harmonic wavenumber of the highest local vibrational mode of the defect's light atoms and their neighbours, in cm⁻¹", "methods_and_checks": ["Plane-wave PAW DFT in VASP, by finite displacements, in cells of 64 to 224 sites. Each method relaxes the defect itself, on one fixed lattice. A mode counts as local only outside the host's phonon bands, so a defect with none may still vibrate faster than one whose mode lies in a gap between them. Another method's value is for the mode that is highest in r²SCAN, though it may not be that method's own highest. It's r²SCAN's value times their ratio, which may be from a smaller cell or fewer k-points. A small v is a vacancy. For modes of heavier atoms, r²SCAN passed a check against 45 measured lines in semiconductors, with none in an oxide. It found no mode for one. Its harmonic values of the rest were 2.0% off on average and 9% at worst, and its changes between defects in one host were 8% off, with the right sign in 269 of the 270 that were over 3%. HSE06 was about 2% off, and PBEsol and RPBE 3 to 4% too low."], "members": [{"member": "Hf₀.₅Zr₀.₅O₂ in hafnia's polar orthorhombic form, with Hf and Zr in alternate (001) planes", "note": "In r²SCAN it lies 97% above the host's phonon bands. The light atom with the largest share is C (73%), which is nearest to O at 1.27 Å and O at 1.28 Å. Its structure changed much as it was relaxed.", "r²SCAN": 1544.0, "HSE06": 1587.0, "PBEsol": 1521.0, "RPBE": 1511.0}, {"member": "monoclinic HfO₂", "note": "In r²SCAN it lies 82% above the host's phonon bands. The light atom with the largest share is C (74%), which is nearest to O at 1.28 Å and O at 1.29 Å.", "r²SCAN": 1490.0, "HSE06": 1542.0, "PBEsol": 1471.0, "RPBE": 1456.0}], "agreement": {"margin": 10.0, "all methods": {"on_each_member's_sign": {"agree": 2, "disagree": 0}, "on_each_pair's_order": {"agree": 1, "disagree": 0}}, "HSE06 against r²SCAN": {"on_each_member's_sign": {"agree": 2, "disagree": 0}, "on_each_pair's_order": {"agree": 1, "disagree": 0}, "mean_difference": 47.5, "mean_absolute_difference_as_percent_of_the_mean_size": 3.1, "mean_absolute_difference_in_changes_between_members_as_percent_of_their_mean_size": 16.7}, "PBEsol against r²SCAN": {"on_each_member's_sign": {"agree": 2, "disagree": 0}, "on_each_pair's_order": {"agree": 1, "disagree": 0}, "mean_difference": -21.0, "mean_absolute_difference_as_percent_of_the_mean_size": 1.4, "mean_absolute_difference_in_changes_between_members_as_percent_of_their_mean_size": 7.4}, "RPBE against r²SCAN": {"on_each_member's_sign": {"agree": 2, "disagree": 0}, "on_each_pair's_order": {"agree": 1, "disagree": 0}, "mean_difference": -33.5, "mean_absolute_difference_as_percent_of_the_mean_size": 2.2, "mean_absolute_difference_in_changes_between_members_as_percent_of_their_mean_size": 1.9}}}]}